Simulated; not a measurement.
{"subject": "Diffusion of Cu's own atoms along the Σ7 (321)[-111] symmetric tilt boundary of Cu (fcc)", "series": ["Solutes and the host's own atoms diffusing along the Σ7 (321)[-111] symmetric tilt boundary of Cu (fcc), in which the moving element changes", "Diffusion of the host's own atoms along grain boundaries of Cu (fcc), in which the boundary changes", "Diffusion of the host's own atoms along the Σ7 (321)[-111] symmetric tilt boundary of metals, in which the host changes"], "method": "Plane-wave PAW r²SCAN, at a cutoff of 450 eV, with no spin–orbit coupling, zero-point energy, tunnelling or entropy. The periodic cell has 200 sites and one defect, 9.1 Å from its images. Its size is fixed, as are the atoms at its second boundary, 12.2 Å away. The perfect crystal's cell has 108 sites, and meshes that are about as dense. A learned potential proposed the defect's forms and the hops between them, some of several atoms at once, within about 4.5 Å of the boundary. An optimiser of ours then relaxed on r²SCAN's forces the forms that might be lowest, and the forms and saddles of the lowest routes, aiming at 0.03 eV/Å, on 4 k-points and with a Gaussian smearing of 0.25 eV. Those runs had no spin. Each relaxed hop was traced from end to end, in steps that move no atom by more than about 1 Å, so a short one may have no points but its ends and its top. No frequencies were calculated. Each energy is a single point on 26 k-points, with a search for lower electronic states, extrapolated from a smearing of 0.15 eV. There the program solves a few k-points and interpolates to the rest, and the search's trials take a coarser mesh. The other methods are such single points on r²SCAN's deciding structures, on 26 k-points, scaled to their own volume of Cu: PBEsol (360 eV, lengths × 0.9964) and RPBE (360 eV, lengths × 1.0269). Lengths, charges and moments are r²SCAN's. A route is a chain of hops that carries the defect on without end, at least partly along the named direction, and its migration barrier is its highest point over that defect's lowest form. An activation energy adds the cost of forming that defect, with the host's atoms taken from or given to the perfect crystal.", "known_errors": "In random cases without a gap, a second search, twice as hard and on another potential, changed the easiest direction's value by 0.03 eV on average (2% of the mean value), and by over 0.1 eV in 4 of 32, and the other direction's by 0.02 eV on average (1% of the mean value), and by over 0.1 eV in 3 of 32. In tests, mostly of metals' grain boundaries, a new search in a cell of about twice the area changed the easiest direction's value by 0.15 eV on average (8% of the mean value), and by over 0.1 eV in 7 of 12, and the other direction's by 0.13 eV on average (6% of the mean value), and by over 0.1 eV in 3 of 11. One ordered boundary or interface at 0 K isn't a real one, which is more disordered and has many routes.", "lab_check": "This sort missed its lab check, of activation energies in metals. Differences between guests in one metal were off by 0.41 eV, or 148% of their measured size. Differences between metals' self-diffusion were off by 0.50 eV, or 54% of their measured size. Most guests' measurements are of the triple product, which includes segregation, and were compared with the route's top over the guest in the perfect crystal. The median of three of our higher-energy boundaries stood for a polycrystal. Each was taken in its easiest direction, though a real polycrystal needs the harder ones too.", "clean_boundary": {"method": "r²SCAN", "crystal": "fcc", "sigma": 7, "disorientation_deg": 38.21, "energy_J_m2": 0.951, "excess_volume_A": 0.25, "work_of_separation_J_m2": 2.79, "roomiest_hole_radius_A": 1.97, "roomiest_hole_radius_in_the_bulk_A": 1.79, "repeat_in_coincidence_cells": 1, "found_by": "A search of 1,609 trials on interatomic potentials, ranked by the learned PET-MAD, varied the grains' slide, the boundary's number of atoms and its repeat, at the crystal's composition. r²SCAN relaxed the lowest candidates, and this is the lowest of those that ended soundly, or the simplest that ties with it."}, "doubts": ["Some of these results are doubtful; see the notes after them."], "in_the_perfect_crystal": [{"defect": "the Cu vacancy", "searched": {"PET-MAD": {"starts": 5, "forms": 1, "paths": 1}, "r²SCAN": {"forms": 1, "paths": 1}}, "forms": [{"form": "A", "emptiest_Cu_site_before_it_was_emptied": {"neighbours_A": {"Cu": [2.53, 2.53, 2.53, 2.53, 2.53, 2.53, 2.53, 2.53, 2.53, 2.53, 2.53, 2.53]}, "next_atom_beyond_those_A": 3.58, "Voronoi_volume_A3": 11.4}, "nearest_atom_to_that_site_now_A": 2.5, "over_the_lowest_form_eV": {"r²SCAN": 0.0}}], "formation_energy_eV": {"r²SCAN": 1.16, "PBEsol": 1.26, "RPBE": 1.01}, "main_hops": [{"hop": 1, "between_forms": ["A", "A"], "atoms_that_move_A": [["Cu", 2.47]], "Cu_at_the_top": {"neighbours_A": {"Cu": [2.34, 2.34, 2.34, 2.34, 2.71, 2.72, 2.72, 2.72]}, "next_atom_beyond_those_A": 3.31, "Voronoi_volume_A3": 14.4, "Bader_charge_e": 0.08}, "top_over_its_two_ends_eV": {"r²SCAN": [0.8, 0.8]}, "top_over_the_lowest_form_eV": {"r²SCAN": 0.8}}], "lowest_route_in_any_direction": {"hops_in_a_repeat": 1, "repeat_A": 2.53, "highest_hop": 1, "migration_barrier_eV": {"r²SCAN": 0.8, "PBEsol": 0.81, "RPBE": 0.69}}}, {"defect": "the Cu interstitial", "searched": {"PET-MAD": {"starts": 36, "forms": 2, "paths": 381}, "r²SCAN": {"forms": 1, "paths": 1, "further_tops_looked_at": 4}}, "forms": [{"form": "A", "Cu_atom_farthest_off_a_site": {"neighbours_A": {"Cu": [2.1, 2.23, 2.23, 2.23, 2.23, 2.5, 2.64, 2.64, 2.64, 2.64]}, "next_atom_beyond_those_A": 3.61, "Voronoi_volume_A3": 10.1, "from_the_nearest_Cu_site_A": 1.05, "Bader_charge_e": -0.12}, "host_atoms_well_off_their_sites": 2, "over_the_lowest_form_eV": {"r²SCAN": 0.0}}], "formation_energy_eV": {"r²SCAN": 3.5, "PBEsol": 3.62, "RPBE": 3.05}, "main_hops": [{"hop": 1, "between_forms": ["A", "A"], "atoms_that_move_A": [["Cu", 1.7], ["Cu", 1.7], ["Cu", 1.02], ["Cu", 1.01]], "Cu_at_the_top": {"neighbours_A": {"Cu": [2.13, 2.14, 2.21, 2.21, 2.32, 2.32, 2.59, 2.59]}, "next_atom_beyond_those_A": 3.11, "Voronoi_volume_A3": 10.1, "Bader_charge_e": -0.12}, "top_over_its_two_ends_eV": {"r²SCAN": [0.13, 0.13]}, "top_over_the_lowest_form_eV": {"r²SCAN": 0.13}}], "lowest_route_in_any_direction": {"hops_in_a_repeat": 2, "repeat_A": 7.15, "highest_hop": 1, "migration_barrier_eV": {"r²SCAN": 0.13, "PBEsol": 0.14, "RPBE": 0.12}}}], "at_the_boundary": [{"defect": "the Cu vacancy", "searched": {"PET-MAD": {"starts": 51, "forms": 16, "paths": 46}, "r²SCAN": {"forms": 8, "paths": 2, "further_tops_looked_at": 3}}, "forms": [{"form": "A", "emptiest_Cu_site_before_it_was_emptied": {"height_A": 0.41, "neighbours_A": {"Cu": [2.31, 2.35, 2.36, 2.4, 2.44, 2.45, 2.46, 2.48, 2.61, 2.81]}, "next_atom_beyond_those_A": 3.28, "Voronoi_volume_A3": 11.3}, "nearest_atom_to_that_site_now_A": 1.98, "over_the_lowest_form_eV": {"r²SCAN": 0.0}}, {"form": "B", "emptiest_Cu_site_before_it_was_emptied": {"height_A": 1.05, "neighbours_A": {"Cu": [2.35, 2.44, 2.44, 2.45, 2.48, 2.53, 2.56, 2.58, 2.59, 2.79, 2.91]}, "next_atom_beyond_those_A": 3.14, "Voronoi_volume_A3": 12.2}, "nearest_atom_to_that_site_now_A": 1.95, "over_the_lowest_form_eV": {"r²SCAN": 0.37}}, {"form": "C", "emptiest_Cu_site_before_it_was_emptied": {"height_A": 0.66, "neighbours_A": {"Cu": [2.36, 2.43, 2.44, 2.45, 2.45, 2.5, 2.51, 2.51, 2.61, 2.69, 2.82]}, "next_atom_beyond_those_A": 3.4, "Voronoi_volume_A3": 11.8}, "nearest_atom_to_that_site_now_A": 2.05, "over_the_lowest_form_eV": {"r²SCAN": 0.41}}, {"form": "D", "emptiest_Cu_site_before_it_was_emptied": {"height_A": 1.68, "neighbours_A": {"Cu": [2.36, 2.44, 2.44, 2.47, 2.48, 2.48, 2.54, 2.55, 2.56, 2.59, 2.64]}, "next_atom_beyond_those_A": 3.5, "Voronoi_volume_A3": 11.5}, "nearest_atom_to_that_site_now_A": 2.11, "over_the_lowest_form_eV": {"r²SCAN": 0.53}}, {"form": "E", "emptiest_Cu_site_before_it_was_emptied": {"height_A": 2.5, "neighbours_A": {"Cu": [2.43, 2.45, 2.5, 2.5, 2.52, 2.52, 2.53, 2.53, 2.53, 2.53, 2.61]}, "next_atom_beyond_those_A": 3.44, "Voronoi_volume_A3": 11.8}, "nearest_atom_to_that_site_now_A": 2.17, "over_the_lowest_form_eV": {"r²SCAN": 0.63}}, {"form": "F", "emptiest_Cu_site_before_it_was_emptied": {"height_A": 2.06, "neighbours_A": {"Cu": [2.4, 2.47, 2.5, 2.51, 2.52, 2.52, 2.53, 2.54, 2.54, 2.56, 2.65]}, "next_atom_beyond_those_A": 3.14, "Voronoi_volume_A3": 11.9}, "nearest_atom_to_that_site_now_A": 2.05, "over_the_lowest_form_eV": {"r²SCAN": 0.64}}, {"form": "G", "emptiest_Cu_site_before_it_was_emptied": {"height_A": 0.52, "neighbours_A": {"Cu": [2.44, 2.45, 2.45, 2.56, 2.58, 2.58, 2.58, 2.6, 2.61, 2.64, 2.69, 2.91]}, "next_atom_beyond_those_A": 3.51, "Voronoi_volume_A3": 12.3}, "nearest_atom_to_that_site_now_A": 1.6, "host_atoms_well_off_their_sites": 1, "over_the_lowest_form_eV": {"r²SCAN": 0.65}}, {"form": "H", "emptiest_Cu_site_before_it_was_emptied": {"height_A": 3.48, "neighbours_A": {"Cu": [2.44, 2.47, 2.49, 2.51, 2.51, 2.53, 2.53, 2.54, 2.54, 2.55, 2.59, 2.78]}, "next_atom_beyond_those_A": 3.52, "Voronoi_volume_A3": 11.5}, "nearest_atom_to_that_site_now_A": 2.27, "over_the_lowest_form_eV": {"r²SCAN": 0.71}}], "formation_energy_eV": {"r²SCAN": 0.35, "PBEsol": 0.37, "RPBE": 0.29}, "main_hops": [{"hop": 1, "between_forms": ["A", "B"], "atoms_that_move_A": [["Cu", 1.62]], "Cu_at_the_top": {"height_A": 0.02, "neighbours_A": {"Cu": [2.36, 2.37, 2.4, 2.43, 2.53, 2.53, 2.77, 2.85, 2.89]}, "next_atom_beyond_those_A": 3.02, "Voronoi_volume_A3": 13.8, "Bader_charge_e": 0.03}, "top_over_its_two_ends_eV": {"r²SCAN": [0.39, 0.02]}, "top_over_the_lowest_form_eV": {"r²SCAN": 0.39}}, {"hop": 2, "between_forms": ["A", "B"], "atoms_that_move_A": [["Cu", 2.18], ["Cu", 1.94]], "Cu_at_the_top": {"height_A": 1.31, "neighbours_A": {"Cu": [2.33, 2.37, 2.4, 2.47, 2.52, 2.55, 2.62, 2.68]}, "next_atom_beyond_those_A": 3.02, "Voronoi_volume_A3": 13.7, "Bader_charge_e": 0.04}, "top_over_its_two_ends_eV": {"r²SCAN": [0.56, 0.19]}, "top_over_the_lowest_form_eV": {"r²SCAN": 0.56}}], "lowest_route_along_[-111]": {"hops_in_a_repeat": 2, "repeat_A": {"[-111]": 2.06, "[1-45]": 3.86}, "highest_hop": 2, "migration_barrier_eV": {"r²SCAN": 0.56, "PBEsol": 0.59, "RPBE": 0.48}}, "lowest_route_along_[1-45]": {"hops_in_a_repeat": 2, "repeat_A": {"[-111]": 2.06, "[1-45]": 3.86}, "highest_hop": 2, "migration_barrier_eV": {"r²SCAN": 0.56, "PBEsol": 0.59, "RPBE": 0.48}}}, {"defect": "the Cu interstitial", "searched": {"PET-MAD": {"starts": 164, "forms": 2, "paths": 29}, "r²SCAN": {"forms": 2, "paths": 3, "further_tops_looked_at": 2}}, "forms": [{"form": "A", "Cu_atom_farthest_off_a_site": {"height_A": 0.65, "neighbours_A": {"Cu": [2.2, 2.29, 2.3, 2.39, 2.44, 2.45, 2.47, 2.52, 2.58, 2.67]}, "next_atom_beyond_those_A": 3.12, "Voronoi_volume_A3": 10.8, "from_the_nearest_Cu_site_A": 1.5, "Bader_charge_e": -0.07}, "host_atoms_well_off_their_sites": 1, "over_the_lowest_form_eV": {"r²SCAN": 0.0}}, {"form": "B", "Cu_atom_farthest_off_a_site": {"height_A": 0.4, "neighbours_A": {"Cu": [2.25, 2.25, 2.27, 2.3, 2.31, 2.34, 2.42, 2.43, 2.48, 2.7]}, "next_atom_beyond_those_A": 3.23, "Voronoi_volume_A3": 9.9, "from_the_nearest_Cu_site_A": 1.87, "Bader_charge_e": -0.13}, "host_atoms_well_off_their_sites": 1, "over_the_lowest_form_eV": {"r²SCAN": 0.42}}], "formation_energy_eV": {"r²SCAN": 0.49, "PBEsol": 0.52, "RPBE": 0.44}, "main_hops": [{"hop": 1, "between_forms": ["A", "B"], "atoms_that_move_A": [["Cu", 2.21], ["Cu", 1.91]], "Cu_at_the_top": {"height_A": 0.96, "neighbours_A": {"Cu": [2.25, 2.25, 2.34, 2.36, 2.49, 2.49, 2.51]}, "next_atom_beyond_those_A": 2.87, "Voronoi_volume_A3": 12.4, "Bader_charge_e": 0.02}, "top_over_its_two_ends_eV": {"r²SCAN": [0.76, 0.34]}, "top_over_the_lowest_form_eV": {"r²SCAN": 0.76}}, {"hop": 2, "between_forms": ["A", "B"], "atoms_that_move_A": [["Cu", 2.11], ["Cu", 1.93]], "Cu_at_the_top": {"height_A": 0.27, "neighbours_A": {"Cu": [2.22, 2.31, 2.33, 2.4, 2.44, 2.45, 2.61, 2.61]}, "next_atom_beyond_those_A": 2.86, "Voronoi_volume_A3": 11.8, "Bader_charge_e": -0.01}, "top_over_its_two_ends_eV": {"r²SCAN": [0.77, 0.35]}, "top_over_the_lowest_form_eV": {"r²SCAN": 0.77}}, {"hop": 3, "between_forms": ["A", "A"], "atoms_that_move_A": [["Cu", 2.52], ["Cu", 2.44]], "Cu_at_the_top": {"height_A": 0.49, "neighbours_A": {"Cu": [2.24, 2.28, 2.35, 2.35, 2.51, 2.57, 2.64, 2.67, 2.79]}, "next_atom_beyond_those_A": 2.96, "Voronoi_volume_A3": 12.3, "Bader_charge_e": 0.01}, "top_over_its_two_ends_eV": {"r²SCAN": [0.85, 0.85]}, "top_over_the_lowest_form_eV": {"r²SCAN": 0.85}}], "lowest_route_along_[-111]": {"hops_in_a_repeat": 2, "repeat_A": {"[-111]": 6.19, "[1-45]": 0.0}, "highest_hop": 2, "migration_barrier_eV": {"r²SCAN": 0.77, "PBEsol": 0.79, "RPBE": 0.66}}, "lowest_route_along_[1-45]": {"hops_in_a_repeat": 1, "repeat_A": {"[-111]": 2.06, "[1-45]": 3.86}, "highest_hop": 3, "migration_barrier_eV": {"r²SCAN": 0.85, "PBEsol": 0.88, "RPBE": 0.74}}}], "result": {"in the perfect crystal": {"carried_in_r²SCAN_by": "the Cu vacancy", "activation_energy_eV": {"r²SCAN": 1.96, "PBEsol": 2.07, "RPBE": 1.69}}, "along [-111]": {"carried_in_r²SCAN_by": "the Cu vacancy", "activation_energy_eV": {"r²SCAN": 0.9, "PBEsol": 0.95, "RPBE": 0.77}}, "along [1-45]": {"carried_in_r²SCAN_by": "the Cu vacancy", "activation_energy_eV": {"r²SCAN": 0.9, "PBEsol": 0.95, "RPBE": 0.77}}, "easiest_direction_less_the_perfect_crystal_eV": {"r²SCAN": -1.06, "PBEsol": -1.12, "RPBE": -0.92}, "agreement": "The methods agree on the sign. In r²SCAN, PBEsol and RPBE the activation energy is lower along the boundary. They span 0.20 eV, or 18% of the largest.", "log10_rates": {"about": "The common logarithm of (kT/h) exp(−E/kT), per second, with that activation energy as E. The prefactor is assumed, and entropies and correlation are left out, so it may be off by a few powers of ten.", "at_100_C": {"easiest direction": {"r²SCAN": 0.7, "PBEsol": 0.1, "RPBE": 2.5, "spread": 2.4}, "perfect crystal": {"r²SCAN": -13.6, "PBEsol": -15.1, "RPBE": -9.9, "spread": 5.2}}, "at_400_C": {"easiest direction": {"r²SCAN": 6.4, "PBEsol": 6.0, "RPBE": 7.4, "spread": 1.4}, "perfect crystal": {"r²SCAN": -1.5, "PBEsol": -2.4, "RPBE": 0.5, "spread": 2.9}}}}, "structures": {"of": "the Cu vacancy, at the boundary, relaxed in r²SCAN", "cell_A": [[8.2576, -3.8621, 0.0], [8.2576, 7.7243, 0.0], [0.0, 0.0, 24.3917]], "boundary_at_z_A": 12.2, "symbols": "Cu Cu Cu Cu Cu Cu Cu Cu Cu Cu Cu Cu Cu Cu Cu Cu Cu Cu Cu Cu Cu Cu Cu Cu Cu Cu Cu Cu Cu Cu Cu Cu Cu Cu Cu Cu Cu Cu Cu Cu Cu Cu Cu Cu Cu Cu Cu Cu Cu Cu Cu Cu Cu Cu Cu Cu Cu Cu Cu Cu Cu Cu Cu Cu Cu Cu Cu Cu Cu Cu Cu Cu Cu Cu Cu Cu Cu Cu Cu Cu Cu Cu Cu Cu Cu Cu Cu Cu Cu Cu Cu Cu Cu Cu Cu Cu Cu Cu Cu Cu Cu Cu Cu Cu Cu Cu Cu Cu Cu Cu Cu Cu Cu Cu Cu Cu Cu Cu Cu Cu Cu Cu Cu Cu Cu Cu Cu Cu Cu Cu Cu Cu Cu Cu Cu Cu Cu Cu Cu Cu Cu Cu Cu Cu Cu Cu Cu Cu Cu Cu Cu Cu Cu Cu Cu Cu Cu Cu Cu Cu Cu Cu Cu Cu Cu Cu Cu Cu Cu Cu Cu Cu Cu Cu Cu Cu Cu Cu Cu Cu Cu Cu Cu Cu Cu Cu Cu Cu Cu Cu Cu Cu Cu Cu Cu Cu Cu Cu Cu", "lowest_form_A": [[3.16, 2.96, 0.66], [1.23, 4.42, 1.05], [1.23, 1.7, 1.67], [-0.83, 3.09, 1.84], [2.9, 2.94, 22.71], [2.79, 5.34, 23.58], [-1.18, 4.05, 23.87], [0.8, 2.63, 23.99], [9.36, 2.96, 0.66], [7.43, 4.42, 1.05], [7.43, 1.7, 1.67], [5.36, 3.09, 1.84], [9.1, 2.94, 22.71], [8.98, 5.34, 23.58], [5.01, 4.05, 23.87], [6.99, 2.63, 23.99], [7.29, 6.82, 0.66], [5.36, 8.28, 1.05], [5.36, 5.57, 1.67], [3.3, 6.95, 1.84], [7.03, 6.8, 22.71], [6.92, 9.2, 23.58], [2.94, 7.92, 23.87], [4.93, 6.49, 23.99], [13.49, 6.82, 0.66], [11.56, 8.28, 1.05], [11.56, 5.57, 1.67], [9.49, 6.95, 1.84], [13.23, 6.8, 22.71], [13.11, 9.2, 23.58], [9.14, 7.92, 23.87], [11.12, 6.49, 23.99], [3.3, 4.54, 2.5], [1.25, 5.94, 3.02], [1.21, 3.45, 3.43], [-0.84, 4.78, 3.97], [-0.83, 2.34, 4.4], [3.27, 3.72, 4.89], [1.22, 5.09, 5.4], [1.21, 2.62, 5.84], [-0.84, 3.98, 6.36], [3.26, 5.37, 6.81], [1.2, 6.75, 7.33], [1.21, 4.27, 7.83], [1.19, 1.79, 8.22], [-0.85, 3.15, 8.78], [3.24, 4.58, 9.27], [1.2, 3.44, 10.28], [-0.85, 4.81, 10.58], [-0.79, 2.4, 11.41], [3.2, 3.74, 11.7], [1.23, 5.92, 9.8], [-1.14, 4.75, 12.87], [0.95, 3.47, 12.94], [0.94, 5.93, 13.55], [2.96, 4.62, 14.07], [-1.2, 3.16, 14.64], [0.82, 1.82, 15.16], [0.88, 4.28, 15.49], [2.91, 2.94, 16.14], [2.9, 5.39, 16.57], [-1.2, 4.0, 17.04], [0.84, 2.64, 17.53], [0.85, 5.12, 17.96], [2.9, 3.75, 18.51], [-1.22, 2.36, 18.98], [0.84, 0.97, 19.44], [0.84, 3.47, 19.93], [0.84, 5.96, 20.36], [2.9, 4.59, 20.9], [-1.21, 3.16, 21.43], [0.82, 1.77, 21.78], [0.84, 4.36, 22.32], [9.49, 4.54, 2.52], [7.44, 5.94, 3.01], [7.41, 3.45, 3.43], [5.35, 4.78, 3.95], [5.36, 2.33, 4.39], [9.47, 3.71, 4.92], [7.41, 5.09, 5.38], [7.41, 2.61, 5.84], [5.34, 3.98, 6.32], [9.45, 5.37, 6.82], [7.39, 6.77, 7.27], [7.39, 4.26, 7.76], [7.4, 1.77, 8.24], [5.33, 3.15, 8.72], [9.41, 4.55, 9.27], [7.38, 5.97, 9.6], [7.38, 3.37, 10.15], [5.29, 4.79, 10.53], [5.44, 2.4, 11.43], [9.38, 3.69, 11.67], [7.4, 5.12, 11.78], [5.11, 4.74, 12.87], [7.08, 3.29, 13.22], [7.04, 6.01, 13.87], [9.09, 4.59, 14.03], [5.0, 3.16, 14.7], [7.05, 1.77, 15.16], [7.05, 4.27, 15.6], [9.1, 2.91, 16.02], [9.08, 5.38, 16.55], [4.98, 4.0, 17.08], [7.04, 2.63, 17.53], [7.03, 5.12, 18.0], [9.1, 3.74, 18.46], [4.98, 2.36, 18.99], [7.04, 0.96, 19.43], [7.03, 3.47, 19.93], [7.04, 5.96, 20.38], [9.09, 4.58, 20.88], [4.99, 3.16, 21.44], [7.02, 1.77, 21.78], [7.03, 4.36, 22.32], [7.43, 8.41, 2.51], [5.38, 9.81, 3.02], [5.34, 7.31, 3.42], [3.29, 8.64, 3.96], [3.29, 6.19, 4.39], [7.4, 7.59, 4.9], [5.34, 8.96, 5.39], [5.33, 6.47, 5.82], [3.26, 7.83, 6.34], [7.39, 9.24, 6.83], [5.33, 10.63, 7.29], [5.32, 8.11, 7.78], [5.31, 5.64, 8.2], [3.24, 6.99, 8.75], [7.34, 8.43, 9.27], [5.32, 9.83, 9.61], [5.28, 7.21, 10.17], [3.23, 8.65, 10.52], [3.27, 6.23, 11.51], [7.34, 7.56, 11.69], [5.34, 8.98, 11.79], [3.01, 8.62, 12.86], [4.98, 7.15, 13.21], [4.96, 9.88, 13.86], [7.01, 8.48, 14.05], [2.91, 7.02, 14.65], [4.97, 5.65, 15.21], [4.97, 8.13, 15.6], [7.03, 6.8, 16.14], [7.02, 9.26, 16.55], [2.9, 7.86, 17.05], [4.96, 6.5, 17.56], [4.97, 8.98, 18.0], [7.03, 7.62, 18.5], [2.91, 6.22, 18.99], [4.97, 4.82, 19.46], [4.96, 7.33, 19.95], [4.97, 9.82, 20.37], [7.03, 8.45, 20.9], [2.92, 7.02, 21.44], [4.95, 5.63, 21.79], [4.97, 8.22, 22.32], [13.62, 8.4, 2.51], [11.57, 9.8, 3.01], [11.54, 7.31, 3.43], [9.48, 8.65, 3.96], [9.49, 6.2, 4.4], [13.6, 7.58, 4.91], [11.54, 8.96, 5.38], [11.53, 6.47, 5.84], [9.47, 7.85, 6.34], [13.6, 9.23, 6.83], [11.52, 10.63, 7.27], [11.52, 8.13, 7.78], [11.5, 5.63, 8.2], [9.45, 7.01, 8.74], [13.56, 8.45, 9.29], [11.52, 9.86, 9.61], [11.5, 7.24, 10.15], [9.43, 8.68, 10.52], [9.55, 6.27, 11.4], [13.51, 7.56, 11.68], [11.53, 9.01, 11.78], [9.2, 8.69, 12.86], [11.15, 7.18, 13.21], [11.14, 9.92, 13.86], [13.2, 8.49, 14.05], [9.1, 7.05, 14.66], [11.13, 5.64, 15.18], [11.17, 8.15, 15.6], [13.23, 6.8, 16.13], [13.23, 9.25, 16.56], [9.1, 7.88, 17.06], [11.16, 6.49, 17.55], [11.17, 8.98, 18.0], [13.23, 7.61, 18.5], [9.1, 6.22, 18.98], [11.16, 4.82, 19.44], [11.16, 7.33, 19.94], [11.17, 9.82, 20.38], [13.22, 8.45, 20.9], [9.11, 7.02, 21.43], [11.14, 5.63, 21.79], [11.16, 8.22, 22.32]], "top_of_the_easiest_route_A": [[3.16, 2.96, 0.66], [1.23, 4.42, 1.05], [1.23, 1.7, 1.67], [-0.83, 3.09, 1.84], [2.9, 2.94, 22.71], [2.79, 5.34, 23.58], [-1.18, 4.05, 23.87], [0.8, 2.63, 23.99], [9.36, 2.96, 0.66], [7.43, 4.42, 1.05], [7.43, 1.7, 1.67], [5.36, 3.09, 1.84], [9.1, 2.94, 22.71], [8.98, 5.34, 23.58], [5.01, 4.05, 23.87], [6.99, 2.63, 23.99], [7.29, 6.82, 0.66], [5.36, 8.28, 1.05], [5.36, 5.57, 1.67], [3.3, 6.95, 1.84], [7.03, 6.8, 22.71], [6.92, 9.2, 23.58], [2.94, 7.92, 23.87], [4.93, 6.49, 23.99], [13.49, 6.82, 0.66], [11.56, 8.28, 1.05], [11.56, 5.57, 1.67], [9.49, 6.95, 1.84], [13.23, 6.8, 22.71], [13.11, 9.2, 23.58], [9.14, 7.92, 23.87], [11.12, 6.49, 23.99], [3.31, 4.54, 2.51], [1.26, 5.94, 3.02], [1.23, 3.44, 3.43], [-0.81, 4.77, 3.96], [-0.8, 2.32, 4.4], [3.31, 3.7, 4.9], [1.25, 5.07, 5.39], [1.25, 2.59, 5.84], [-0.8, 3.96, 6.34], [3.32, 5.35, 6.81], [1.25, 6.72, 7.3], [1.27, 4.24, 7.81], [1.25, 1.77, 8.23], [-0.78, 3.12, 8.77], [3.32, 4.54, 9.26], [1.26, 3.41, 10.28], [-0.8, 4.77, 10.59], [-0.75, 2.31, 11.31], [3.25, 3.7, 11.71], [1.3, 5.9, 9.71], [-1.16, 4.75, 12.91], [0.76, 3.24, 13.1], [1.23, 5.28, 12.09], [2.86, 4.65, 14.0], [-1.29, 3.21, 14.7], [0.75, 1.87, 15.19], [0.79, 4.39, 15.42], [2.82, 3.0, 16.13], [2.81, 5.44, 16.52], [-1.27, 4.03, 17.07], [0.77, 2.69, 17.54], [0.79, 5.16, 17.93], [2.85, 3.79, 18.49], [-1.27, 2.38, 18.98], [0.79, 0.99, 19.46], [0.8, 3.5, 19.92], [0.81, 5.98, 20.35], [2.87, 4.6, 20.9], [-1.23, 3.18, 21.42], [0.8, 1.78, 21.79], [0.83, 4.36, 22.32], [9.5, 4.54, 2.51], [7.46, 5.94, 3.02], [7.42, 3.44, 3.42], [5.38, 4.77, 3.95], [5.39, 2.32, 4.39], [9.5, 3.7, 4.91], [7.44, 5.08, 5.38], [7.44, 2.59, 5.83], [5.38, 3.96, 6.33], [9.51, 5.35, 6.8], [7.44, 6.73, 7.31], [7.45, 4.23, 7.76], [7.46, 1.74, 8.22], [5.4, 3.12, 8.74], [9.51, 4.53, 9.21], [7.47, 5.88, 9.7], [7.47, 3.33, 10.13], [5.39, 4.77, 10.56], [5.51, 2.4, 11.44], [9.56, 3.75, 11.58], [7.45, 4.84, 11.97], [5.17, 4.68, 12.91], [8.14, 2.93, 13.5], [7.0, 6.11, 13.86], [9.19, 4.98, 13.87], [4.89, 3.17, 14.71], [6.89, 1.79, 15.2], [6.99, 4.3, 15.49], [9.0, 2.97, 15.98], [9.02, 5.42, 16.53], [4.92, 4.04, 17.06], [6.98, 2.67, 17.52], [6.98, 5.14, 17.98], [9.04, 3.77, 18.45], [4.93, 2.38, 18.99], [7.0, 0.99, 19.43], [7.0, 3.49, 19.92], [7.0, 5.97, 20.38], [9.06, 4.59, 20.89], [4.97, 3.17, 21.43], [7.0, 1.78, 21.78], [7.02, 4.36, 22.32], [7.44, 8.4, 2.52], [5.39, 9.8, 3.02], [5.36, 7.3, 3.43], [3.31, 8.64, 3.95], [3.32, 6.18, 4.39], [7.44, 7.57, 4.92], [5.38, 8.94, 5.38], [5.38, 6.45, 5.83], [3.31, 7.82, 6.32], [7.44, 9.21, 6.84], [5.39, 10.62, 7.28], [5.38, 8.1, 7.76], [5.39, 5.61, 8.21], [3.32, 6.97, 8.72], [7.43, 8.37, 9.27], [5.4, 9.8, 9.61], [5.37, 7.2, 10.13], [3.34, 8.65, 10.48], [3.41, 6.22, 11.35], [7.35, 7.41, 11.7], [5.42, 8.92, 11.81], [3.11, 8.68, 12.82], [4.9, 7.1, 13.2], [4.93, 9.93, 13.84], [6.96, 8.55, 14.0], [2.72, 7.04, 14.54], [4.87, 5.66, 15.18], [4.89, 8.14, 15.55], [6.94, 6.83, 16.15], [6.95, 9.27, 16.56], [2.82, 7.87, 17.02], [4.89, 6.52, 17.55], [4.9, 8.99, 17.98], [6.97, 7.64, 18.51], [2.86, 6.24, 18.97], [4.93, 4.85, 19.45], [4.92, 7.35, 19.94], [4.93, 9.83, 20.37], [6.99, 8.46, 20.91], [2.9, 7.03, 21.43], [4.93, 5.64, 21.79], [4.95, 8.23, 22.33], [13.63, 8.4, 2.51], [11.59, 9.8, 3.01], [11.55, 7.3, 3.42], [9.51, 8.64, 3.96], [9.52, 6.19, 4.39], [13.64, 7.57, 4.9], [11.58, 8.94, 5.38], [11.57, 6.46, 5.82], [9.51, 7.82, 6.34], [13.64, 9.22, 6.82], [11.58, 10.61, 7.28], [11.58, 8.11, 7.78], [11.58, 5.63, 8.18], [9.51, 6.98, 8.74], [13.63, 8.42, 9.28], [11.58, 9.82, 9.62], [11.56, 7.22, 10.15], [9.51, 8.65, 10.53], [9.56, 6.23, 11.36], [13.58, 7.51, 11.67], [11.62, 8.97, 11.82], [9.16, 8.59, 12.84], [11.07, 7.18, 13.26], [11.08, 9.9, 13.86], [13.13, 8.51, 14.02], [9.02, 7.18, 14.78], [11.11, 5.68, 15.2], [11.11, 8.19, 15.63], [13.16, 6.83, 16.14], [13.14, 9.28, 16.59], [9.03, 7.92, 17.11], [11.09, 6.52, 17.55], [11.1, 9.02, 18.01], [13.17, 7.63, 18.5], [9.05, 6.23, 18.98], [11.11, 4.84, 19.43], [11.11, 7.35, 19.94], [11.13, 9.84, 20.38], [13.19, 8.46, 20.9], [9.09, 7.03, 21.43], [11.12, 5.64, 21.78], [11.15, 8.23, 22.32]]}, "notes_on_the_results": {"doubts": ["For the Cu interstitial, at the boundary: at its highest point along [1-45] the two sides have sheared by 0.4 Å, which one defect couldn't do to a wide boundary, so that barrier may depend on the cell's width."]}, "run_times": ["search for forms and paths on the learned potential PET-MAD, 2 runs (199 to 201 atoms): 631 to 2,389 s each on 16 vCPUs (AMD EPYC, Intel Xeon).", "r²SCAN relaxations of forms, paths and saddles in the DFT code, 13 runs (199 to 201 atoms): 178 to 1,109 s each on 16 vCPUs (AMD EPYC, Intel Xeon).", "search for forms and paths on the learned potential PET-MAD, 12 runs (107 to 201 atoms): 1 to 1,938 s each on 8 vCPUs (AMD EPYC).", "r²SCAN single point, with a search for lower electronic states, in the DFT code, 18 runs (107 to 201 atoms): 30 to 74 s each on one H200.", "PBEsol stresses of the perfect crystal, for its lattice, in the DFT code (1 atoms): 4 s on 16 vCPUs (AMD EPYC).", "PBEsol single point, with a search for lower electronic states, in the DFT code, 6 runs (199 to 201 atoms): 28 to 35 s each on one H200.", "RPBE stresses of the perfect crystal, for its lattice, in the DFT code (1 atoms): 5 s on 16 vCPUs (AMD EPYC).", "RPBE single point, with a search for lower electronic states, in the DFT code, 7 runs (199 to 201 atoms): 28 to 39 s each on one H200.", "r²SCAN single point, with a search for lower electronic states, in the DFT code, 2 runs (109 to 200 atoms): 38 to 81 s each on one H100.", "PBEsol single point, with a search for lower electronic states, in the DFT code (200 atoms): 31 s on one H100.", "r²SCAN relaxations of forms, paths and saddles in the DFT code, 5 runs (107 to 109 atoms): 63 to 643 s each on 8 vCPUs (AMD EPYC).", "PBEsol single point, with a search for lower electronic states, in the DFT code, 5 runs (107 to 109 atoms): 311 to 353 s each on 8 vCPUs (AMD EPYC).", "RPBE single point, with a search for lower electronic states, in the DFT code, 5 runs (107 to 109 atoms): 325 to 378 s each on 8 vCPUs (AMD EPYC).", "r²SCAN single point, with a search for lower electronic states, in the DFT code (108 atoms): 371 s on 16 vCPUs (AMD EPYC)."]}